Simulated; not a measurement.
{"formula": "Ca5Si2Te2", "space_group": "Cmce", "property": "effective masses", "method": {"name": "r²SCAN+rVV10 without spin–orbit coupling or phonons, as the bare bands' conductivity masses, averaged over each edge's carriers at 300 K", "program": "The DFT code and BoltzTraP2 26.3.1", "known_error": "We have no test on bands as narrow as its holes', whose masses depend strongly on the functional, and whose real carriers often hop as small polarons, while in our tests the electrons' masses of 12 semiconductors were 8% off HSE06's."}, "notes": ["A carrier's mass is the harmonic mean over directions.", "The distance to the next band is the least at one k-point, among the states within 0.1 eV of the edge.", "Coordinates of k are in the reciprocal axes of the conventional cell.", "The remaining notes are on the crystal's structure and ground state.", "Without spin–orbit coupling, a narrow gap in r²SCAN+rVV10 of a compound of Sb, Te, Hg or Tl can be too wide as well as too narrow."], "caution": "Some of these results are doubtful; see the notes after them.", "values": {"electron_mass_mₑ": 0.94, "electron_masses_by_direction_mₑ": {"along c": 0.68, "along b": 0.8, "along a": 2.2}, "electron_density_of_states_mass_mₑ": 2.9, "effective_density_of_conduction_states_at_300_K_per_cm3": 1.3e+20, "conduction_bottom_at": "near k = (0, 0.59, 0.41)", "distance_to_the_next_conduction_band_eV": 0.0, "hole_mass_mₑ": 3.4, "hole_masses_by_direction_mₑ": {"along c": 2.3, "along b": 2.7, "along a": 11}, "hole_density_of_states_mass_mₑ": 10, "effective_density_of_valence_states_at_300_K_per_cm3": 8e+20, "valence_top_at": "near k = (0.08, 0.11, 0.17)", "distance_to_the_next_valence_band_eV": 0.0}, "structure": {"cell": {"a": 15.798, "b": 7.911, "c": 7.924}, "sites": [["Ca", "4a", 0, 0, 0], ["Ca", "16g", 0.1284, 0.171, 0.3299], ["Si", "8f", 0, 0.1133, 0.6128], ["Te", "8d", 0.2059, 0, 0]], "relaxed_in": "r²SCAN+rVV10", "starting_structure": "a guess, made by putting other elements into another crystal's structure, and relaxing or resizing it with learned potentials"}, "ground_state": {"method": "r²SCAN+rVV10", "program": "dft", "energy_above_hull_meV_per_atom": 0, "magnetic_order": "none"}, "notes_on_the_results": {"notes": ["HSE06 puts the valence top at zone-boundary point k = (1, 0, 0), so the holes' masses may differ from these."]}, "run_times": {"this_property": ["r²SCAN+rVV10 single point with band energies, 6 runs (18 atoms, 3×3×3 k-mesh): from 6 s (bands at 36 k-points) to 40 s (bands at 320 k-points) on 16 vCPUs (AMD EPYC), summing to 2.8 min.", "r²SCAN+rVV10 single point with band energies (18 atoms, 3×3×3 k-mesh, bands at 2 k-points): 7 s on 4 vCPUs (AMD EPYC).", "BoltzTraP2, band interpolation and Boltzmann transport (18 atoms, 8 bands, 722 irreducible k-points): 16 s on 4 vCPUs (Intel Xeon).", "Together these used 47 vCPU-minutes."]}}